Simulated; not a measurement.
{"formula": "La6Ge2RuS14", "space_group": "P3", "property": "orbital make-up of the electronic states", "method": {"name": "r²SCAN, with Löwdin's projections of the states", "program": "our DFT code", "known_error": "In our tests on 61 crystals, our DFT code and VASP agreed within 0.05 eV on a centre and 1 point on a share nine times in ten, but another choice of orbitals often changes a share by 10 to 60% of itself, and typically moves a centre by 0.1 eV, or by 0.3 for an early metal's d and 0.7 for a metal's p."}, "notes": ["Our DFT code projects the states on free atoms' orbitals, made orthogonal by Löwdin's method, and our own script averages over energy, so counts and shares are approximate.", "A shell's centre is the mean energy of the middle 80% of its filled states, over all its element's atoms, and its marks are the means around their 10% and 90% points. Its count includes its share of the bonds, so a formally empty shell has one too.", "Energies are from the valence-band top, and states are counted down to −12 eV, or −17 for La 5d, Ge 4s, Ge 4p and S 3p. A shell may have gaps between its marks, so its centre is a mean and needn't be a level. Weight in a distant band can pull a mark far out, and the centre too.", "The shares of the highest filled and the lowest empty state are means over any states that are degenerate with them. Those within 0.3 eV can differ, since a flatter band nearby can outweigh that state.", "The rest of the states lies in shells that aren't named, such as most elements' outer s, or in no orbital, as between the atoms. Most metals' empty p shells aren't projected on, so their neighbours' counts and shares take in part of that weight.", "The d shell of La is wide enough to take in part of the neighbours' states, so its weight in the filled states can be too high.", "The f shell of La is empty in the free atom, so its count is mixed in from other states, and its weight in the filled states depends much on the projection.", "r²SCAN puts the empty f levels of La too low, so their share of the lowest empty states can be too high.", "The remaining notes are on the crystal's structure and ground state.", "The gap in r²SCAN is typically 20 to 30% too narrow, by our tests."], "structure": {"cell": {"a": 10.315, "c": 5.864}, "sites": [["La", "3d", 0.0202, 0.4605, 0], ["La", "3d", 0.3117, 0.2078, 0.4952], ["Ge", "1a", 0, 0, 0.9176], ["Ge", "1b", "1/3", "2/3", 0.4128], ["Ru", "1c", "2/3", "1/3", 0.265], ["S", "1a", 0, 0, 0.289], ["S", "1b", "1/3", "2/3", 0.7844], ["S", "3d", 0.0799, 0.2266, 0.7713], ["S", "3d", 0.1902, 0.7502, 0.2666], ["S", "3d", 0.432, 0.2476, 0.0355], ["S", "3d", 0.513, 0.098, 0.4875]], "relaxed_in": "r²SCAN", "starting_structure": "a guess, made by putting other elements into another crystal's structure, and relaxing or resizing it with learned potentials"}, "values": {"filled_shells": {"La 5d": {"electrons_per_atom": 1.7, "centre_eV": null, "lower_mark_eV": null, "upper_mark_eV": -1.7}, "La 4f": {"electrons_per_atom": 0.2, "centre_eV": -2.12, "lower_mark_eV": -3.8, "upper_mark_eV": -0.6}, "Ge 4s": {"electrons_per_atom": 1.1, "centre_eV": -10.76, "lower_mark_eV": -14.6, "upper_mark_eV": -7.5}, "Ge 4p": {"electrons_per_atom": 2.2, "centre_eV": null, "lower_mark_eV": null, "upper_mark_eV": -3.6}, "Ru 4d": {"electrons_per_atom": 7.0, "centre_eV": -1.45, "lower_mark_eV": -3.9, "upper_mark_eV": 0.0}, "S 3p": {"electrons_per_atom": 4.6, "centre_eV": -2.95, "lower_mark_eV": -5.2, "upper_mark_eV": -1.6}}, "shares_within_0.3_eV_of_the_valence_band_top_percent": {"Ru 4d": 65, "S 3p": 24, "La 5d": 7, "La 4f": 3, "the rest": 3}, "shares_within_0.3_eV_of_the_conduction_band_bottom_percent": {"La 5d": 36, "S 3p": 18, "Ru 4d": 14, "La 4f": 13, "Ge 4s": 9, "Ge 4p": 1, "the rest": 9}, "shares_of_the_highest_filled_state_percent": {"Ru 4d": 71, "S 3p": 18, "La 5d": 8, "La 4f": 1, "the rest": 2}, "shares_of_the_lowest_empty_state_percent": {"La 5d": 67, "La 4f": 10, "S 3p": 5, "Ru 4d": 5, "Ge 4p": 2, "Ge 4s": 1, "the rest": 11}}, "ground_state": {"method": "r²SCAN", "program": "our DFT code", "energy_above_hull_meV_per_atom": 0, "magnetic_order": "none"}, "notes_on_the_results": {"notes": ["Part of La 5d lies far down, among the s bands, which pull its lower mark down to −12.4 eV, and can pull its centre too, which comes out at −4.16 eV, so neither is given as a value.", "Part of Ge 4p lies far down, among the s bands, which pull its lower mark down to −13.1 eV, and can pull its centre too, which comes out at −7.18 eV, so neither is given as a value."]}, "run_times": {"this_property": ["Our DFT code, r²SCAN single point with density of states (23 atoms, 45 k-points, 490-point k-mesh for the density of states): 5.6 min on 16 vCPUs (Intel Xeon)."]}}